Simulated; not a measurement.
{"formula": "Ac5TlAl5", "space_group": "P-6m2", "property": "orbital make-up of the electronic states", "method": {"name": "r²SCAN, with Löwdin's projections of the states", "program": "our DFT code", "known_error": "In our tests on 61 crystals, our DFT code and VASP agreed within 0.05 eV on a centre and 1 point on a share nine times in ten, but another choice of orbitals often changes a share by 10 to 60% of itself, and typically moves a centre by 0.1 eV, or by 0.3 for an early metal's d and 0.7 for a metal's p."}, "notes": ["Our DFT code projects the states on free atoms' orbitals, made orthogonal by Löwdin's method, and our own script averages over energy, so counts and shares are approximate.", "A shell's centre is the mean energy of the middle 80% of its filled states, over all its element's atoms, and its marks are the means around their 10% and 90% points. Its count includes its share of the bonds, so a formally empty shell has one too.", "Energies are from the Fermi level, and states are counted down to −12 eV, or −17 for Ac 6d, Tl 6s, Tl 6p and Al 3p. A shell may have gaps between its marks, so its centre is a mean and needn't be a level. Weight in a distant band can pull a mark far out, and the centre too.", "Densities of states are of both spins, and are converged to about 5%, except beside narrow peaks and in dips. Those at the Fermi level are averaged over about 0.1 eV, so beside a steep edge they take in its tail.", "The rest of the states lies in shells that aren't named, such as most elements' outer s, or in no orbital, as between the atoms. Most metals' empty p shells aren't projected on, so their neighbours' counts and shares take in part of that weight.", "The d shell of Ac is wide enough to take in part of the neighbours' states, so its weight in the filled states and at the Fermi level can be too high.", "The f shell of Ac is empty in the free atom, so its count is mixed in from other states, and its weight in the filled states and at the Fermi level depends much on the projection.", "These states are calculated without spin–orbit coupling, which would split Tl 6p."], "structure": {"cell": {"a": 5.868, "c": 10.853}, "sites": [["Ac", "1a", 0, 0, 0], ["Ac", "2h", "1/3", "2/3", 0.3242], ["Ac", "2i", "2/3", "1/3", 0.2059], ["Tl", "1c", "1/3", "2/3", 0], ["Al", "2g", 0, 0, 0.3025], ["Al", "3k", 0.826, 0.174, 0.5]], "relaxed_in": "r²SCAN", "starting_structure": "a guess, made by putting other elements into another crystal's structure, and relaxing or resizing it with learned potentials"}, "values": {"filled_shells": {"Ac 6d": {"electrons_per_atom": 2.3, "centre_eV": -1.97, "lower_mark_eV": -7.2, "upper_mark_eV": -0.2}, "Ac 5f": {"electrons_per_atom": 0.3, "centre_eV": -2.0, "lower_mark_eV": -6.1, "upper_mark_eV": -0.2}, "Tl 6s": {"electrons_per_atom": 1.3, "centre_eV": -6.44, "lower_mark_eV": -6.8, "upper_mark_eV": -5.6}, "Tl 6p": {"electrons_per_atom": 2.1, "centre_eV": -1.28, "lower_mark_eV": -6.9, "upper_mark_eV": -0.4}, "Al 3p": {"electrons_per_atom": 2.1, "centre_eV": -2.8, "lower_mark_eV": -8.6, "upper_mark_eV": -0.7}}, "states_at_the_fermi_level_per_eV_per_atom": 0.66, "mean_states_per_eV_per_atom_in_ranges_from_the_fermi_level": {"−1.5 to 0 eV": 0.69, "−0.3 to 0 eV": 0.79, "0 to 0.3 eV": 0.65, "0 to 1.5 eV": 0.69}, "shares_at_the_fermi_level_percent": {"Ac 6d": 59, "Al 3p": 20, "Ac 5f": 8, "Tl 6p": 3, "the rest": 10}, "states_at_the_fermi_level_per_eV_per_atom_of_its_element": {"Ac 6d": 0.86, "Ac 5f": 0.11, "Tl 6s": 0.03, "Tl 6p": 0.22, "Al 3p": 0.28}}, "ground_state": {"method": "r²SCAN", "program": "our DFT code", "energy_above_hull_meV_per_atom": 25, "magnetic_order": "none"}, "notes_on_the_results": {"notes": ["Within 1.5 eV of the Fermi level the density of states, per eV and atom and averaged over about 0.1 eV, is highest (0.92) at the lower end of that range. Within 1.5 eV of the Fermi level it is lowest (0.44) at −0.35 eV."]}, "run_times": {"this_property": ["Our DFT code, r²SCAN single point with density of states (11 atoms, 196 k-points, 1,014-point k-mesh for the density of states): 82 s on 16 vCPUs (Intel Xeon)."]}}